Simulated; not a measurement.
{"material": "P-3m1 La₂O₃(0001) on Pmn2₁ Cu₂MgSiSe₄(010)", "family": "junctions of semiconductors and insulators", "design": {"substrate": "Cu2MgSiSe4", "film": "La2O3", "fit": 1}, "method": "One abrupt interface between two stoichiometric slabs in vacuum, at 0 K, with the film strained to the substrate. Indices are on the axes of each space group's standard setting. Each crystal was relaxed beforehand in r²SCAN+rVV10 in VASP. The learned potential PET-MAD ranked its faces and endings, and with D3 chose the arrangement, and but for magnetic metals and some other magnets set the film's thinning and inner displacements and each slab's far face, which DFT holds as they are. r²SCAN+rVV10 in our DFT code (PAW, 480 eV, dipole correction) relaxed up to 6 Å on each side of the interface, and the same atoms of each slab alone, for up to three pairs of endings. The values are those of the pair with the highest work of separation less the cost of its two cuts, which is the potential's less what the bare slabs gain in DFT. Band edges are those of the unstrained bulk crystals in HSE06, plus any spin–orbit shift from r²SCAN in VASP, lined up by the atoms' potentials in each slab's middle, and followed to the interface along any field there.", "check_against_measurements": {"summary": "The valence offsets were compared with published measurements on 103 pairs, whatever face was measured, and the conduction offsets on 40, many of them derived from measured gaps. They were 0.91 and 0.93 eV off (root mean square). Half of the valence offsets were within 0.38 eV, but 19 missed by over 1 eV, and the worst by 3.9 eV. Sorted afterwards, those with a face that is said to be made neutral by a partly filled plane, or with a warning of a field, did no better than predicting no change, and those with a gap of over 6 eV were about 1.2 eV off. The work and the dipole are unchecked. About a fifth of the library was added after this comparison: most of its magnets, ordered alloys and semimetals, every crystal of over 24 atoms, and those with Pr, Nd or a noble gas.", "properties": {"valence offset": {"bar": "missed, with a mean error in a change of 0.92 eV, against a bar of 0.35 and 1.76 for predicting no change", "least_change_taken_as_resolved": "0.95 eV"}, "conduction offset": {"bar": "missed, with a mean error in a change of 0.70 eV, against a bar of 0.35 and 1.42 for predicting no change", "least_change_taken_as_resolved": "0.95 eV"}}}, "warnings": ["Nothing tests how far the two crystals would react in time, or whether this interface could be grown. Other faces, endings or oxygen contents can give very different values."], "substrate": {"formula": "Cu2MgSiSe4", "space_group": "Pmn2_1", "lattice_lengths_A": [7.916, 6.763, 6.495], "face": "(010)", "cells_in_the_ending": 1, "outer_planes_before_relaxing": "Cu₂Se₂, MgSiSe at 1.1 Å, Se at 1.3 Å", "on_the_relaxed_bare_face": "each element's outermost atom lies at a depth of 0.0 Å for Se, 0.8 Å for Cu, 1.1 Å for Si and 1.3 Å for Mg", "hse06_gap_eV": 2.12, "r2scan_rvv10_gap_without_spin_orbit_coupling_eV": 1.35, "spin_orbit_coupling_included": true, "bare_ionisation_energy_eV": 5.67, "bare_electron_affinity_eV": 3.55}, "film": {"formula": "La2O3", "space_group": "P-3m1", "lattice_lengths_A": [3.924, 3.924, 6.077], "face": "(0001)", "cells_in_the_ending": 1, "outer_planes_before_relaxing": "O, La at 0.7 Å, O at 2.1 Å", "on_the_relaxed_bare_face": "each element's outermost atom lies at a depth of 0.0 Å for O and 0.7 Å for La", "note": "The lattice lengths are the unstrained crystal's, and the bare levels the strained film's.", "hse06_gap_eV": 5.27, "r2scan_rvv10_gap_without_spin_orbit_coupling_eV": 4.18, "spin_orbit_coupling_included": true, "bare_ionisation_energy_eV": 6.54, "bare_electron_affinity_eV": 1.27}, "fit": "4 cells of La₂O₃(0001) on 1 of Cu₂MgSiSe₄(010), with [1-100] along [001], in 51.4 Å² and 124 atoms; the film is strained by +0.9% and −4.4% in the plane and +2.5% along its normal", "values": {"valence_offset_eV": -2.0, "conduction_offset_eV": 1.16, "work_of_separation_J_per_m2": 0.79, "shortest_distance_across_A": 2.0, "interface_dipole_eV": -1.12, "alignment": "straddling (type I), with the lower conduction edge in Cu₂MgSiSe₄ and the higher valence edge in Cu₂MgSiSe₄"}, "standard_errors": {}, "definitions": {"valence_offset_eV": "The film's valence edge less the substrate's.", "conduction_offset_eV": "The film's conduction edge less the substrate's.", "work_of_separation_J_per_m2": "The energy to part the interface into two relaxed slabs, with the film still strained.", "shortest_distance_across_A": "The shortest distance between an atom of the substrate and one of the film.", "interface_dipole_eV": "How far joining raises the film's levels against the substrate's, from where a common vacuum level puts them."}, "search": ["the learned potential PET-MAD, with D3's dispersion, relaxed 32 placings, and has a work of separation of 0.87 J/m² for this one", "Cu₂MgSiSe₄ ends, before relaxing and in one cell of its face, in Cu₂Se₂, MgSiSe at 1.1 Å, Se at 1.3 Å", "La₂O₃ ends, before relaxing and in one cell of its face, in O, La at 0.7 Å, O at 2.1 Å"], "other_endings": [], "bonding": "shortest distance across 2.00 Å (O–Cu, the film's atom first); contacts within 1.17 times their covalent radii and 0.7 Å of both atoms' shortest: O–Cu 3.9 per nm² at 2.00 Å, O–Mg 1.9 per nm² at 2.07 Å, La–Se 7.8 per nm² at 3.28–3.38 Å", "structure": {"cell_A": [[6.495, 0.0, 0.0], [0.0, 7.916, 0.0], [0.0, 0.0, 57.6]], "symbols": "Se Se Cu Cu Se Si Mg Se Se Mg Si Se Cu Cu Se Se Se Se Cu Cu Se Si Mg Se Se Mg Si Se Cu Cu Se Se Se Se Cu Cu Se Si Mg Se Se Mg Si Se Cu Cu Se Se Se Se Cu Cu Se Si Mg Se Se Mg Si Se Cu Cu Se Se O La O La O O La O La O O La O La O O La O La O O La O La O O La O La O O La O La O O La O La O O La O La O O La O La O O La O La O O La O La O", "substrate_atoms": 64, "positions_from_the_learned_potential_A": [[0.75, 1.83, 6.96], [0.75, 6.09, 6.96], [2.92, 1.98, 7.78], [2.92, 5.93, 7.78], [4.2, 7.91, 7.93], [0.03, 0.0, 8.12], [0.15, 3.96, 8.3], [4.02, 3.96, 8.4], [0.71, 0.0, 10.33], [3.3, 7.92, 10.35], [3.3, 3.96, 10.58], [1.01, 3.96, 10.71], [6.49, 1.95, 11.52], [6.49, 5.96, 11.52], [4.1, 2.12, 11.66], [4.1, 5.8, 11.66], [0.86, 1.84, 13.79], [0.86, 6.08, 13.79], [3.24, 2.0, 13.93], [3.24, 5.91, 13.93], [4.26, 0.0, 14.78], [0.06, 0.0, 14.91], [0.08, 3.96, 15.07], [3.99, 3.96, 15.12], [0.74, 0.0, 17.1], [3.33, 0.0, 17.15], [3.3, 3.96, 17.31], [1.01, 3.96, 17.44], [6.49, 1.95, 18.29], [6.49, 5.96, 18.29], [4.1, 2.12, 18.42], [4.1, 5.8, 18.42], [0.86, 1.84, 20.56], [0.86, 6.08, 20.56], [3.24, 2.0, 20.69], [3.24, 5.91, 20.69], [4.26, 0.0, 21.54], [0.06, 0.0, 21.68], [0.08, 3.96, 21.83], [3.99, 3.96, 21.88], [0.74, 0.0, 23.86], [3.33, 0.0, 23.92], [3.3, 3.96, 24.07], [1.01, 3.96, 24.2], [6.49, 1.95, 25.05], [6.49, 5.96, 25.05], [4.1, 2.12, 25.19], [4.1, 5.8, 25.19], [0.86, 1.79, 27.32], [0.86, 6.13, 27.33], [3.26, 1.82, 27.45], [3.26, 6.09, 27.46], [4.23, 7.91, 28.63], [0.01, 7.92, 28.48], [0.07, 3.96, 28.46], [3.99, 3.95, 28.34], [0.86, 0.0, 30.64], [3.35, 0.0, 31.34], [3.4, 3.96, 30.51], [1.13, 3.96, 30.8], [0.18, 1.98, 31.69], [0.18, 5.94, 31.69], [4.28, 2.3, 31.73], [4.28, 5.62, 31.73], [5.38, 3.96, 50.64], [6.4, 5.94, 49.97], [1.11, 3.97, 48.4], [5.51, 3.96, 46.86], [0.04, 5.94, 46.16], [5.53, 3.96, 44.4], [0.06, 5.94, 43.71], [1.18, 3.96, 42.17], [5.55, 3.96, 40.63], [0.08, 5.94, 39.94], [5.48, 3.96, 38.16], [0.07, 5.92, 37.48], [0.92, 3.96, 36.01], [5.76, 3.96, 34.28], [0.36, 5.96, 33.69], [5.38, 0.0, 50.64], [6.4, 1.98, 49.97], [1.11, 0.01, 48.4], [5.51, 0.0, 46.86], [0.04, 1.98, 46.16], [5.53, 0.0, 44.4], [0.06, 1.98, 43.71], [1.18, 0.0, 42.17], [5.55, 0.0, 40.63], [0.08, 1.98, 39.94], [5.63, 0.0, 38.23], [0.07, 2.0, 37.48], [1.43, 0.01, 35.79], [5.7, 0.01, 34.36], [0.36, 1.97, 33.68], [2.13, 5.94, 50.64], [3.15, 0.0, 49.97], [4.35, 5.94, 48.4], [2.27, 5.94, 46.86], [3.28, 0.0, 46.16], [2.28, 5.94, 44.4], [3.3, 0.0, 43.71], [4.43, 5.94, 42.17], [2.3, 5.94, 40.63], [3.32, 0.0, 39.94], [2.33, 5.92, 38.11], [3.42, 0.0, 37.49], [4.63, 6.34, 35.88], [2.52, 6.02, 34.46], [3.42, 0.0, 33.39], [2.13, 1.98, 50.64], [3.15, 3.96, 49.97], [4.35, 1.99, 48.4], [2.27, 1.98, 46.86], [3.28, 3.96, 46.16], [2.28, 1.98, 44.4], [3.3, 3.96, 43.71], [4.43, 1.98, 42.17], [2.3, 1.98, 40.63], [3.32, 3.96, 39.94], [2.33, 2.01, 38.11], [3.3, 3.96, 37.41], [4.63, 1.58, 35.88], [2.52, 1.9, 34.46], [3.51, 3.96, 34.82]], "relaxed_positions_A": [[0.75, 1.83, 6.96], [0.75, 6.09, 6.96], [2.92, 1.98, 7.78], [2.92, 5.93, 7.78], [4.2, 7.91, 7.93], [0.03, 0.0, 8.12], [0.15, 3.96, 8.3], [4.02, 3.96, 8.4], [0.71, 0.0, 10.33], [3.3, 7.92, 10.35], [3.3, 3.96, 10.58], [1.01, 3.96, 10.71], [6.49, 1.95, 11.52], [6.49, 5.96, 11.52], [4.1, 2.12, 11.66], [4.1, 5.8, 11.66], [0.86, 1.84, 13.79], [0.86, 6.08, 13.79], [3.24, 2.0, 13.93], [3.24, 5.91, 13.93], [4.26, 0.0, 14.78], [0.06, 0.0, 14.91], [0.08, 3.96, 15.07], [3.99, 3.96, 15.12], [0.74, 0.0, 17.1], [3.33, 0.0, 17.15], [3.3, 3.96, 17.31], [1.01, 3.96, 17.44], [6.49, 1.95, 18.29], [6.49, 5.96, 18.29], [4.1, 2.12, 18.42], [4.1, 5.8, 18.42], [0.86, 1.84, 20.56], [0.86, 6.08, 20.56], [3.24, 2.0, 20.69], [3.24, 5.91, 20.69], [4.26, 0.0, 21.54], [0.06, 0.0, 21.68], [0.08, 3.96, 21.83], [3.99, 3.96, 21.88], [0.74, 0.0, 23.86], [3.33, 0.0, 23.92], [3.3, 3.96, 24.07], [1.01, 3.96, 24.2], [6.49, 1.95, 25.05], [6.49, 5.96, 25.05], [4.1, 2.12, 25.19], [4.1, 5.8, 25.19], [0.86, 1.8, 27.31], [0.86, 6.11, 27.31], [3.25, 1.83, 27.44], [3.25, 6.08, 27.45], [4.22, 7.91, 28.62], [0.0, 7.92, 28.45], [0.06, 3.96, 28.48], [3.98, 3.96, 28.36], [0.85, 0.0, 30.62], [3.34, 0.0, 31.35], [3.41, 3.96, 30.52], [1.13, 3.96, 30.82], [0.2, 1.96, 31.71], [0.2, 5.96, 31.71], [4.28, 2.29, 31.74], [4.28, 5.63, 31.74], [5.38, 3.96, 50.66], [6.4, 5.94, 49.99], [1.11, 3.97, 48.42], [5.51, 3.96, 46.88], [0.04, 5.94, 46.18], [5.53, 3.96, 44.42], [0.06, 5.94, 43.73], [1.18, 3.96, 42.19], [5.55, 3.96, 40.65], [0.08, 5.94, 39.96], [5.49, 3.96, 38.17], [0.08, 5.92, 37.48], [0.94, 3.96, 36.01], [5.74, 3.96, 34.29], [0.34, 5.95, 33.71], [5.38, 0.0, 50.66], [6.4, 1.98, 49.99], [1.11, 0.01, 48.42], [5.51, 0.0, 46.88], [0.04, 1.98, 46.18], [5.53, 0.0, 44.42], [0.06, 1.98, 43.73], [1.18, 0.0, 42.19], [5.55, 0.0, 40.65], [0.08, 1.98, 39.96], [5.63, 0.0, 38.24], [0.08, 2.0, 37.48], [1.39, 0.0, 35.81], [5.69, 0.0, 34.37], [0.34, 1.98, 33.71], [2.13, 5.94, 50.66], [3.15, 0.0, 49.99], [4.35, 5.94, 48.42], [2.27, 5.94, 46.88], [3.28, 0.0, 46.18], [2.28, 5.94, 44.42], [3.3, 0.0, 43.73], [4.43, 5.94, 42.19], [2.3, 5.94, 40.65], [3.32, 0.0, 39.96], [2.33, 5.92, 38.1], [3.42, 0.0, 37.5], [4.62, 6.31, 35.9], [2.5, 6.01, 34.46], [3.42, 0.0, 33.41], [2.13, 1.98, 50.66], [3.15, 3.96, 49.99], [4.35, 1.99, 48.42], [2.27, 1.98, 46.88], [3.28, 3.96, 46.18], [2.28, 1.98, 44.42], [3.3, 3.96, 43.73], [4.43, 1.98, 42.19], [2.3, 1.98, 40.65], [3.32, 3.96, 39.96], [2.33, 2.01, 38.1], [3.31, 3.96, 37.4], [4.62, 1.61, 35.9], [2.5, 1.91, 34.46], [3.5, 3.96, 34.79]], "largest_force_eV_per_A": 0.063}, "run_times": ["structure search with the learned potential PET-MAD and D3 (124 atoms): 235 s on 16 vCPUs (AMD EPYC).", "r²SCAN+rVV10 potentials and edges of a bulk crystal in our DFT code, 2 runs (5 to 16 atoms): 6 to 14 s each on 16 vCPUs (AMD EPYC).", "HSE06 band edges of a bulk crystal in our DFT code, 2 runs (5 to 16 atoms): 7 to 12 s each on 16 vCPUs (AMD EPYC, Intel Xeon).", "r²SCAN+rVV10 relaxation of a slab in our DFT code, 3 runs (60 to 124 atoms): 68 to 531 s each on 16 vCPUs (AMD EPYC, Intel Xeon).", "r²SCAN+rVV10 single point of a slab in our DFT code, 3 runs (60 to 124 atoms): 87 to 535 s each on 16 vCPUs (AMD EPYC, Intel Xeon)."]}